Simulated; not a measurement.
{"formula": "Sr5Ge2P6", "space_group": "Pbam", "property": "Bader charges", "method": {"name": "r²SCAN+rVV10, with Bader's analysis of the density", "program": "our DFT code", "known_error": "In our tests on over 100 crystals, our DFT code's and VASP's mean charges of an element differed by 0.01 e in the median, and by about 0.3 e at most, in perchlorates, where our DFT code's match a calculation with all the electrons."}, "notes": ["Sites are numbered by element in the order of the structure's list, and are given only where an element's atoms differ by 0.05 e or more.", "A Bader charge is not an oxidation state: in a salt it's usually smaller, and in an alloy it also counts how the atoms share the space.", "Our own script averages the atoms' charges, and gives any maximum of the density on a bond between two like atoms of a non-metal or metalloid to those atoms."], "caution": "The crystal's structure or ground state is in some doubt; see the notes after the results.", "values": {"mean_charges_e": {"Sr": 1.43, "Ge": 0.55, "P": -1.37}, "charges_of_unlike_sites_e": {"P1": -1.14, "P2": -1.46, "P3": -1.52}, "mean_basin_volumes_Å3": {"Sr": 19.1, "Ge": 17.9, "P": 32.9}}, "structure": {"cell": {"a": 12.019, "b": 13.649, "c": 4.008}, "sites": [["Sr", "2a", 0, 0, 0], ["Sr", "4g", 0.1203, 0.2383, 0], ["Sr", "4g", 0.1252, 0.571, 0], ["Ge", "4h", 0.2194, 0.9002, 0.5], ["P", "4g", 0.1417, 0.8148, 0], ["P", "4h", 0.0867, 0.397, 0.5], ["P", "4h", 0.1754, 0.0689, 0.5]], "relaxed_in": "r²SCAN+rVV10", "starting_structure": "a guess, made by putting other elements into another crystal's structure, and relaxing or resizing it with learned potentials"}, "ground_state": {"method": "r²SCAN+rVV10", "program": "our DFT code", "energy_above_hull_meV_per_atom": 48, "magnetic_order": "none"}, "notes_on_the_results": {"notes": ["The remaining notes are on the crystal's structure and ground state.", "In r²SCAN+rVV10, a gap as narrow as this crystal's is often half the real one, or less."]}, "run_times": {"this_property": ["Our DFT code, r²SCAN+rVV10 single point with Bader charges (26 atoms, 81 k-points): 23 s on 16 vCPUs (Intel Xeon)."]}}